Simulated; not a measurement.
{"subject": "Diffusion of Ru along the Σ11 (113)[1-10] symmetric tilt boundary of Ir (fcc)", "series": ["Solutes and the host's own atoms diffusing along the Σ11 (113)[1-10] symmetric tilt boundary of Ir (fcc), in which the moving element changes", "Diffusion of Ru along grain boundaries of Ir (fcc), in which the boundary changes", "Diffusion of Ru along the Σ11 (113)[1-10] symmetric tilt boundary of metals, in which the host changes"], "method": "Plane-wave PAW r²SCAN, at a cutoff of 570 eV, with no spin–orbit coupling, zero-point energy, tunnelling or entropy. The periodic cell has 154 sites and one defect, 9.0 Å from its images. Its size is fixed, as are the atoms at its second boundary, 12.9 Å away. The perfect crystal's cell has 108 sites, and meshes that are about as dense. A learned potential proposed the defect's forms and the hops between them, some of several atoms at once, within about 4.5 Å of the boundary. An optimiser of ours then relaxed on r²SCAN's forces the forms that might be lowest, and the forms and saddles of the lowest routes, aiming at 0.03 eV/Å, on 4 k-points and with a Gaussian smearing of 0.25 eV. Those runs had no spin. It passed by those of the host's hops that the potential, corrected by the case's DFT results, put about 0.3 eV or more under their route's top. Hops in which atoms pass from site to site in a ring round the cell were left out. Each relaxed hop was traced from end to end, in steps that move no atom by more than about 1 Å, so a short one may have no points but its ends and its top. No frequencies were calculated. Each energy is a single point on 28 k-points, with a search for lower electronic states, extrapolated from a smearing of 0.15 eV. There the program solves a few k-points and interpolates to the rest, and the search's trials take a coarser mesh. The other methods are such single points on r²SCAN's deciding structures, on 28 k-points, scaled to their own volume of Ir: PBEsol (360 eV, lengths × 0.9959) and RPBE (360 eV, lengths × 1.011). Lengths, charges and moments are r²SCAN's. A route is a chain of hops that carries Ru on without end, at least partly along the named direction, and its migration barrier is its highest point over that defect's lowest form. A guest and its vacancy or extra atom travel together, within about half the cell's width, so routes on which they part are left out. Each activation energy counts from the lowest state in its own cell, so where the boundary binds the mover it can have a higher one than the crystal and still carry more. An activation energy adds the cost of forming that defect from the lowest state of Ru in the same cell, with the host's atoms taken from or given to the perfect crystal.", "known_errors": "In random cases without a gap, a second search, twice as hard and on another potential, changed the easiest direction's value by 0.03 eV on average (2% of the mean value), and by over 0.1 eV in 4 of 32, and the other direction's by 0.02 eV on average (1% of the mean value), and by over 0.1 eV in 3 of 32. In tests, mostly of metals' grain boundaries, a new search in a cell of about twice the area changed the easiest direction's value by 0.15 eV on average (8% of the mean value), and by over 0.1 eV in 7 of 12, and the other direction's by 0.13 eV on average (6% of the mean value), and by over 0.1 eV in 3 of 11. One ordered boundary or interface at 0 K isn't a real one, which is more disordered and has many routes.", "lab_check": "This sort missed its lab check, of activation energies in metals. Differences between guests in one metal were off by 0.41 eV, or 148% of their measured size. Differences between metals' self-diffusion were off by 0.50 eV, or 54% of their measured size. Most guests' measurements are of the triple product, which includes segregation, and were compared with the route's top over the guest in the perfect crystal. The median of three of our higher-energy boundaries stood for a polycrystal. Each was taken in its easiest direction, though a real polycrystal needs the harder ones too.", "clean_boundary": {"method": "r²SCAN", "crystal": "fcc", "sigma": 11, "disorientation_deg": 50.48, "energy_J_m2": 0.605, "excess_volume_A": 0.13, "work_of_separation_J_m2": 5.66, "roomiest_hole_radius_A": 2.08, "roomiest_hole_radius_in_the_bulk_A": 1.92, "repeat_in_coincidence_cells": 1, "found_by": "A search of 2,755 trials on interatomic potentials, ranked by the learned PET-MAD, varied the grains' slide, the boundary's number of atoms and its repeat, at the crystal's composition. r²SCAN relaxed the lowest candidates, and this is the lowest of those that ended soundly, or the simplest that ties with it."}, "doubts": ["Some of these results are doubtful; see the notes after them."], "in_the_perfect_crystal": [{"defect": "Ru on a site", "searched": {"PET-MAD": {"starts": 5, "forms": 1}, "r²SCAN": {"forms": 1}}, "forms": [{"form": "A", "Ru": {"neighbours_A": {"Ir": [2.71, 2.71, 2.71, 2.71, 2.71, 2.71, 2.71, 2.71, 2.71, 2.71, 2.71, 2.71]}, "next_atom_beyond_those_A": 3.84, "Voronoi_volume_A3": 14.0, "from_the_nearest_Ir_site_A": 0.0, "Bader_charge_e": 0.38}, "over_the_lowest_form_eV": {"r²SCAN": 0.0}}], "lowest_form_over_the_lowest_state_of_Ru_here_eV": {"r²SCAN": 0.0, "PBEsol": 0.0, "RPBE": 0.0}}, {"defect": "Ru in place of Ir, with one Ir vacancy", "searched": {"PET-MAD": {"starts": 20, "forms": 5, "paths": 9}, "r²SCAN": {"forms": 5, "paths": 2}}, "forms": [{"form": "A", "Ru": {"neighbours_A": {"Ir": [2.7, 2.7, 2.7, 2.7, 2.71, 2.71, 2.72, 2.72, 2.72, 2.72, 2.73, 2.73]}, "next_atom_beyond_those_A": 3.83, "Voronoi_volume_A3": 14.1, "from_the_nearest_Ir_site_A": 0.02, "Bader_charge_e": 0.4}, "emptiest_Ir_site_before_it_was_emptied": {"neighbours_A": {"Ir": [2.72, 2.72, 2.72, 2.72, 2.72, 2.72, 2.72, 2.72, 2.72, 2.72, 2.72, 2.72]}, "next_atom_beyond_those_A": 3.84, "Voronoi_volume_A3": 14.2}, "nearest_atom_to_that_site_now_A": 2.68, "Ru_to_that_A": 5.42, "over_the_lowest_form_eV": {"r²SCAN": 0.0}}, {"form": "B", "Ru": {"neighbours_A": {"Ir": [2.71, 2.71, 2.71, 2.71, 2.71, 2.71, 2.71, 2.71, 2.71, 2.71, 2.73, 2.73]}, "next_atom_beyond_those_A": 3.84, "Voronoi_volume_A3": 14.1, "from_the_nearest_Ir_site_A": 0.0, "Bader_charge_e": 0.38}, "emptiest_Ir_site_before_it_was_emptied": {"neighbours_A": {"Ir": [2.72, 2.72, 2.72, 2.72, 2.72, 2.72, 2.72, 2.72, 2.72, 2.72, 2.72, 2.72]}, "next_atom_beyond_those_A": 3.84, "Voronoi_volume_A3": 14.2}, "nearest_atom_to_that_site_now_A": 2.68, "Ru_to_that_A": 6.08, "over_the_lowest_form_eV": {"r²SCAN": 0.03}}, {"form": "C", "Ru": {"neighbours_A": {"Ir": [2.67, 2.68, 2.68, 2.68, 2.69, 2.69, 2.7, 2.72, 2.72, 2.72, 2.72]}, "next_atom_beyond_those_A": 3.8, "Voronoi_volume_A3": 14.9, "from_the_nearest_Ir_site_A": 0.02, "Bader_charge_e": 0.39}, "emptiest_Ir_site_before_it_was_emptied": {"neighbours_A": {"Ir": [2.72, 2.72, 2.72, 2.72, 2.72, 2.72, 2.72, 2.72, 2.72, 2.72, 2.72, 2.72]}, "next_atom_beyond_those_A": 3.84, "Voronoi_volume_A3": 14.2}, "nearest_atom_to_that_site_now_A": 2.67, "Ru_to_that_A": 2.7, "over_the_lowest_form_eV": {"r²SCAN": 0.14}}], "lowest_form_over_the_lowest_state_of_Ru_here_eV": {"r²SCAN": 1.66, "PBEsol": 1.9, "RPBE": 1.57}, "main_hops": [{"hop": 1, "between_forms": ["C", "C"], "atoms_that_move_A": [["Ru", 2.68]], "Ru_at_the_top": {"neighbours_A": {"Ir": [2.47, 2.47, 2.47, 2.47, 2.92, 2.92, 2.93, 2.93]}, "next_atom_beyond_those_A": 3.58, "Voronoi_volume_A3": 17.6, "Bader_charge_e": 0.53, "moment_muB": 1.6}, "top_over_its_two_ends_eV": {"r²SCAN": [2.61, 2.61]}, "top_over_the_lowest_form_eV": {"r²SCAN": 2.76}}], "lowest_route_in_any_direction": {"hops_in_a_repeat": 4, "repeat_A": 2.72, "highest_hop": 1, "migration_barrier_eV": {"r²SCAN": 2.76, "PBEsol": 3.0, "RPBE": 2.68}}}, {"defect": "Ru as an interstitial, or on a site beside an interstitial Ir atom", "not_calculated": "The learned potential put this defect's forms, and any routes that it found, over 1 eV above another's."}], "at_the_boundary": [{"defect": "Ru on a site", "searched": {"PET-MAD": {"starts": 20, "forms": 4}, "r²SCAN": {"forms": 4}}, "forms": [{"form": "A", "Ru": {"height_A": 3.55, "neighbours_A": {"Ir": [2.66, 2.66, 2.69, 2.7, 2.7, 2.7, 2.7, 2.71, 2.71, 2.73, 2.73, 2.73]}, "next_atom_beyond_those_A": 3.83, "Voronoi_volume_A3": 14.0, "from_the_nearest_Ir_site_A": 0.01, "Bader_charge_e": 0.38}, "over_the_lowest_form_eV": {"r²SCAN": 0.0}}, {"form": "B", "Ru": {"height_A": 1.3, "neighbours_A": {"Ir": [2.57, 2.65, 2.65, 2.65, 2.65, 2.66, 2.71, 2.71, 2.76, 2.76, 2.79]}, "next_atom_beyond_those_A": 3.75, "Voronoi_volume_A3": 14.4, "from_the_nearest_Ir_site_A": 0.01, "Bader_charge_e": 0.39}, "over_the_lowest_form_eV": {"r²SCAN": 0.05}}, {"form": "C", "Ru": {"height_A": 0.0, "neighbours_A": {"Ir": [2.71, 2.71, 2.73, 2.73, 2.73, 2.74, 2.74, 2.74, 2.74, 2.74, 2.8, 2.81]}, "next_atom_beyond_those_A": 3.9, "Voronoi_volume_A3": 14.8, "from_the_nearest_Ir_site_A": 0.02, "Bader_charge_e": 0.36}, "over_the_lowest_form_eV": {"r²SCAN": 0.07}}], "lowest_form_over_the_lowest_state_of_Ru_here_eV": {"r²SCAN": 0.0, "PBEsol": 0.0, "RPBE": 0.0}}, {"defect": "Ru in place of Ir, with one Ir vacancy", "searched": {"PET-MAD": {"starts": 103, "forms": 79, "paths": 159}, "r²SCAN": {"forms": 29, "paths": 9, "further_tops_looked_at": 1}}, "forms": [{"form": "A", "Ru": {"height_A": 3.53, "neighbours_A": {"Ir": [2.66, 2.69, 2.7, 2.7, 2.71, 2.71, 2.71, 2.71, 2.72, 2.72, 2.73, 2.73]}, "next_atom_beyond_those_A": 3.83, "Voronoi_volume_A3": 14.0, "from_the_nearest_Ir_site_A": 0.03, "Bader_charge_e": 0.39}, "emptiest_Ir_site_before_it_was_emptied": {"height_A": 1.29, "neighbours_A": {"Ir": [2.58, 2.67, 2.67, 2.67, 2.67, 2.68, 2.72, 2.72, 2.76, 2.76, 2.8]}, "next_atom_beyond_those_A": 3.75, "Voronoi_volume_A3": 14.6}, "nearest_atom_to_that_site_now_A": 2.51, "Ru_to_that_A": 5.02, "over_the_lowest_form_eV": {"r²SCAN": 0.0}}, {"form": "B", "Ru": {"height_A": 3.53, "neighbours_A": {"Ir": [2.65, 2.65, 2.7, 2.7, 2.7, 2.7, 2.7, 2.72, 2.72, 2.74, 2.75, 2.75]}, "next_atom_beyond_those_A": 3.84, "Voronoi_volume_A3": 14.0, "from_the_nearest_Ir_site_A": 0.03, "Bader_charge_e": 0.39}, "emptiest_Ir_site_before_it_was_emptied": {"height_A": 1.29, "neighbours_A": {"Ir": [2.58, 2.67, 2.67, 2.67, 2.67, 2.68, 2.72, 2.72, 2.76, 2.76, 2.8]}, "next_atom_beyond_those_A": 3.75, "Voronoi_volume_A3": 14.6}, "nearest_atom_to_that_site_now_A": 2.49, "Ru_to_that_A": 4.68, "over_the_lowest_form_eV": {"r²SCAN": 0.01}}, {"form": "C", "Ru": {"height_A": 1.29, "neighbours_A": {"Ir": [2.56, 2.65, 2.65, 2.65, 2.65, 2.66, 2.71, 2.72, 2.76, 2.77, 2.82]}, "next_atom_beyond_those_A": 3.74, "Voronoi_volume_A3": 14.4, "from_the_nearest_Ir_site_A": 0.0, "Bader_charge_e": 0.39}, "emptiest_Ir_site_before_it_was_emptied": {"height_A": 1.29, "neighbours_A": {"Ir": [2.58, 2.67, 2.67, 2.67, 2.67, 2.68, 2.72, 2.72, 2.76, 2.76, 2.8]}, "next_atom_beyond_those_A": 3.75, "Voronoi_volume_A3": 14.6}, "nearest_atom_to_that_site_now_A": 2.5, "Ru_to_that_A": 5.37, "over_the_lowest_form_eV": {"r²SCAN": 0.05}}, {"form": "D", "Ru": {"height_A": 1.31, "neighbours_A": {"Ir": [2.55, 2.62, 2.62, 2.64, 2.65, 2.66, 2.72, 2.75, 2.76, 2.78]}, "next_atom_beyond_those_A": 3.68, "Voronoi_volume_A3": 15.5, "from_the_nearest_Ir_site_A": 0.03, "Bader_charge_e": 0.39}, "emptiest_Ir_site_before_it_was_emptied": {"height_A": 1.29, "neighbours_A": {"Ir": [2.58, 2.67, 2.67, 2.67, 2.67, 2.68, 2.72, 2.72, 2.76, 2.76, 2.8]}, "next_atom_beyond_those_A": 3.75, "Voronoi_volume_A3": 14.6}, "nearest_atom_to_that_site_now_A": 2.49, "Ru_to_that_A": 2.7, "over_the_lowest_form_eV": {"r²SCAN": 0.14}}, {"form": "E", "Ru": {"height_A": 0.01, "neighbours_A": {"Ir": [2.69, 2.69, 2.7, 2.71, 2.71, 2.71, 2.72, 2.73, 2.73, 2.81, 2.82]}, "next_atom_beyond_those_A": 3.85, "Voronoi_volume_A3": 15.5, "from_the_nearest_Ir_site_A": 0.04, "Bader_charge_e": 0.37}, "emptiest_Ir_site_before_it_was_emptied": {"height_A": 1.29, "neighbours_A": {"Ir": [2.58, 2.67, 2.67, 2.67, 2.67, 2.68, 2.72, 2.72, 2.76, 2.76, 2.8]}, "next_atom_beyond_those_A": 3.75, "Voronoi_volume_A3": 14.6}, "nearest_atom_to_that_site_now_A": 2.49, "Ru_to_that_A": 2.73, "over_the_lowest_form_eV": {"r²SCAN": 0.21}}, {"form": "F", "Ru": {"height_A": 1.28, "neighbours_A": {"Ir": [2.53, 2.64, 2.64, 2.65, 2.66, 2.66, 2.69, 2.73, 2.75, 2.78]}, "next_atom_beyond_those_A": 3.7, "Voronoi_volume_A3": 15.2, "from_the_nearest_Ir_site_A": 0.02, "Bader_charge_e": 0.38}, "emptiest_Ir_site_before_it_was_emptied": {"height_A": 0.0, "neighbours_A": {"Ir": [2.72, 2.72, 2.74, 2.74, 2.74, 2.74, 2.76, 2.76, 2.76, 2.76, 2.8, 2.8]}, "next_atom_beyond_those_A": 3.9, "Voronoi_volume_A3": 15.0}, "nearest_atom_to_that_site_now_A": 2.69, "Ru_to_that_A": 2.76, "over_the_lowest_form_eV": {"r²SCAN": 0.39}}, {"form": "G", "Ru": {"height_A": 0.94, "neighbours_A": {"Ir": [2.44, 2.54, 2.54, 2.57, 2.63, 2.69, 2.69]}, "next_atom_beyond_those_A": 3.26, "Voronoi_volume_A3": 17.1, "from_the_nearest_Ir_site_A": 1.43, "Bader_charge_e": 0.42}, "emptiest_Ir_site_before_it_was_emptied": {"height_A": 1.29, "neighbours_A": {"Ir": [2.58, 2.67, 2.67, 2.67, 2.67, 2.68, 2.72, 2.72, 2.76, 2.76, 2.8]}, "next_atom_beyond_those_A": 3.75, "Voronoi_volume_A3": 14.6}, "nearest_atom_to_that_site_now_A": 1.43, "Ru_to_that_A": 1.43, "over_the_lowest_form_eV": {"r²SCAN": 1.18}}], "lowest_form_over_the_lowest_state_of_Ru_here_eV": {"r²SCAN": 1.44, "PBEsol": 1.67, "RPBE": 1.35}, "main_hops": [{"hop": 1, "between_forms": ["one that isn't listed", "one that isn't listed"], "atoms_that_move_A": [["Ir", 2.67]], "Ir_at_the_top": {"height_A": 1.04, "neighbours_A": {"Ir": [2.47, 2.53, 2.56, 2.6, 2.68, 2.91, 3.06], "Ru": [2.74]}, "next_atom_beyond_those_A": 3.27, "Voronoi_volume_A3": 17.3, "Bader_charge_e": 0.03}, "top_over_the_lowest_form_eV": {"r²SCAN": 1.23}}, {"hop": 2, "between_forms": ["D", "G"], "atoms_that_move_A": [["Ru", 1.41]], "Ru_at_the_top": {"height_A": 1.04, "neighbours_A": {"Ir": [2.45, 2.52, 2.56, 2.59, 2.68, 2.71, 2.93, 3.03]}, "next_atom_beyond_those_A": 3.27, "Voronoi_volume_A3": 17.1, "Bader_charge_e": 0.45, "moment_muB": 0.89}, "top_over_its_two_ends_eV": {"r²SCAN": [1.15, 0.1]}, "top_over_the_lowest_form_eV": {"r²SCAN": 1.28}}, {"hop": 3, "between_forms": ["one that isn't listed", "D"], "atoms_that_move_A": [["Ir", 2.4]], "Ir_at_the_top": {"height_A": 0.02, "neighbours_A": {"Ir": [2.49, 2.56, 2.57, 2.86, 2.92, 2.93], "Ru": [2.91]}, "next_atom_beyond_those_A": 3.32, "Voronoi_volume_A3": 18.5, "Bader_charge_e": 0.08}, "top_over_the_lowest_form_eV": {"r²SCAN": 1.28}}, {"hop": 4, "between_forms": ["one that isn't listed", "F"], "atoms_that_move_A": [["Ir", 2.69]], "Ir_at_the_top": {"height_A": 0.76, "neighbours_A": {"Ir": [2.41, 2.42, 2.46, 2.62, 2.79, 2.85], "Ru": [2.89]}, "next_atom_beyond_those_A": 3.39, "Voronoi_volume_A3": 18.1, "Bader_charge_e": 0.05}, "top_over_the_lowest_form_eV": {"r²SCAN": 2.49}}, {"hop": 5, "between_forms": ["E", "F"], "atoms_that_move_A": [["Ru", 2.72]], "Ru_at_the_top": {"height_A": 0.73, "neighbours_A": {"Ir": [2.38, 2.41, 2.45, 2.63, 2.81, 2.84, 2.84]}, "next_atom_beyond_those_A": 3.42, "Voronoi_volume_A3": 17.9, "Bader_charge_e": 0.47, "moment_muB": 1.2}, "top_over_its_two_ends_eV": {"r²SCAN": [2.29, 2.11]}, "top_over_the_lowest_form_eV": {"r²SCAN": 2.5}}, {"hop": 6, "between_forms": ["E", "one that isn't listed"], "atoms_that_move_A": [["Ir", 2.69]], "Ir_at_the_top": {"height_A": 0.76, "neighbours_A": {"Ir": [2.42, 2.43, 2.46, 2.79, 2.86, 2.87], "Ru": [2.61]}, "next_atom_beyond_those_A": 3.39, "Voronoi_volume_A3": 18.1, "Bader_charge_e": 0.03}, "top_over_the_lowest_form_eV": {"r²SCAN": 2.56}}], "lowest_route_along_[1-10]": {"hops_in_a_repeat": 6, "repeat_A": {"[1-10]": 2.72, "[33-2]": 0.0}, "highest_hop": 3, "migration_barrier_eV": {"r²SCAN": 1.28, "PBEsol": 1.33, "RPBE": 1.21}}, "lowest_route_along_[33-2]": {"hops_in_a_repeat": 9, "repeat_A": {"[1-10]": 1.36, "[33-2]": 4.51}, "highest_hop": 6, "migration_barrier_eV": {"r²SCAN": 2.56, "PBEsol": 2.69, "RPBE": 2.36}}}, {"defect": "Ru as an interstitial, or on a site beside an interstitial Ir atom", "not_calculated": "The learned potential put this defect's forms, and any routes that it found, over 1 eV above another's."}], "result": {"in the perfect crystal": {"carried_in_r²SCAN_by": "Ru in place of Ir, with one Ir vacancy", "activation_energy_eV": {"r²SCAN": 4.42, "PBEsol": 4.9, "RPBE": 4.26}}, "along [1-10]": {"carried_in_r²SCAN_by": "Ru in place of Ir, with one Ir vacancy", "activation_energy_eV": {"r²SCAN": 2.72, "PBEsol": 3.0, "RPBE": 2.56}}, "along [33-2]": {"carried_in_r²SCAN_by": "Ru in place of Ir, with one Ir vacancy", "activation_energy_eV": {"r²SCAN": 4.0, "PBEsol": 4.35, "RPBE": 3.71}}, "segregation_energy_eV_negative_if_bound": {"r²SCAN": -0.01, "PBEsol": 0.0, "RPBE": 0.0}, "easiest_top_over_the_lowest_state_in_the_perfect_crystal_eV": {"r²SCAN": 2.72, "PBEsol": 2.99, "RPBE": 2.56}, "easiest_direction_less_the_perfect_crystal_eV": {"r²SCAN": -1.7, "PBEsol": -1.91, "RPBE": -1.7}, "agreement": "The methods agree on the sign. In r²SCAN, PBEsol and RPBE the activation energy is lower along the boundary. They span 0.21 eV, or 11% of the largest.", "with_the_segregation_energy_counted": {"about": "That difference plus the segregation energy is the change in the activation energy of the flux of Ru, while it's dilute and in equilibrium with the perfect crystal. A strongly bound one soon fills its sites, and then gains less.", "easiest_direction_less_the_perfect_crystal_eV": {"r²SCAN": -1.7, "PBEsol": -1.91, "RPBE": -1.7}, "agreement": "The methods agree on the sign. In r²SCAN, PBEsol and RPBE that flux has a lower activation energy along the boundary. They span 0.21 eV, or 11% of the largest."}, "log10_rates": {"about": "The common logarithm of (kT/h) exp(−E/kT), per second, with that activation energy as E. The prefactor is assumed, and entropies and correlation are left out, so it may be off by a few powers of ten.", "at_100_C": {"easiest direction": {"r²SCAN": -23.8, "PBEsol": -27.6, "RPBE": -21.7, "spread": 5.9}, "perfect crystal": {"r²SCAN": -46.8, "PBEsol": -53.3, "RPBE": -44.6, "spread": 8.7}}, "at_400_C": {"easiest direction": {"r²SCAN": -7.2, "PBEsol": -9.3, "RPBE": -6.0, "spread": 3.3}, "perfect crystal": {"r²SCAN": -19.9, "PBEsol": -23.5, "RPBE": -18.7, "spread": 4.8}}}}, "structures": {"of": "Ru in place of Ir, with one Ir vacancy, at the boundary, relaxed in r²SCAN", "cell_A": [[9.5158, -4.5086, 0.0], [0.0, 9.0173, 0.0], [0.0, 0.0, 25.7641]], "boundary_at_z_A": 12.88, "symbols": "Ir Ir Ir Ir Ir Ir Ir Ir Ir Ir Ir Ir Ir Ir Ir Ir Ir Ir Ir Ir Ir Ir Ir Ir Ir Ir Ir Ir Ir Ir Ir Ir Ir Ir Ir Ir Ir Ir Ir Ir Ir Ir Ir Ir Ir Ir Ir Ir Ir Ir Ir Ir Ir Ir Ir Ir Ir Ir Ir Ir Ir Ir Ir Ir Ir Ir Ir Ir Ir Ir Ir Ir Ir Ir Ir Ir Ir Ir Ir Ir Ir Ir Ir Ir Ir Ir Ir Ir Ir Ir Ir Ir Ir Ir Ir Ir Ir Ir Ir Ir Ir Ir Ir Ir Ir Ir Ir Ir Ir Ir Ir Ir Ir Ir Ir Ir Ir Ir Ir Ir Ir Ir Ir Ir Ir Ir Ir Ir Ir Ir Ir Ir Ir Ir Ir Ir Ir Ir Ir Ir Ir Ir Ir Ir Ir Ir Ir Ir Ir Ir Ir Ir Ru", "lowest_form_A": [[0.68, 2.23, 0.0], [2.04, 0.2, 1.29], [2.04, 0.2, 24.47], [2.04, 6.74, 0.0], [3.4, 4.71, 1.29], [3.4, 4.71, 24.47], [3.4, 2.23, 0.0], [4.76, 0.2, 1.29], [4.76, 0.2, 24.47], [4.76, 6.74, 0.0], [6.12, 4.71, 1.29], [6.12, 4.71, 24.47], [6.12, 2.23, 0.0], [7.48, 0.2, 1.29], [7.48, 0.2, 24.47], [7.48, 6.74, 0.0], [8.84, 4.71, 1.29], [8.84, 4.71, 24.47], [8.84, 2.23, 0.0], [10.2, 0.2, 1.29], [10.2, 0.2, 24.47], [2.04, 2.67, 2.35], [0.68, 0.62, 3.56], [3.4, 3.07, 4.71], [2.04, 1.03, 5.88], [2.04, 3.49, 7.04], [0.69, 1.44, 8.2], [2.04, 1.86, 10.58], [2.04, 4.31, 11.67], [3.39, 2.31, 12.89], [2.04, 1.87, 15.2], [3.37, 3.9, 16.4], [0.69, 1.44, 17.57], [2.04, 3.49, 18.73], [2.04, 1.03, 19.89], [3.4, 3.07, 21.06], [0.68, 0.62, 22.2], [2.04, 2.67, 23.42], [3.4, 7.18, 2.35], [2.04, 5.13, 3.56], [4.76, 7.58, 4.7], [3.4, 5.53, 5.88], [3.4, 7.99, 7.02], [2.05, 5.94, 8.21], [4.76, 8.4, 9.33], [3.39, 6.34, 10.56], [3.4, 8.82, 11.6], [4.75, 6.77, 12.89], [3.4, 8.82, 14.16], [3.38, 6.32, 15.2], [4.75, 8.39, 16.43], [2.04, 5.95, 17.53], [3.4, 7.99, 18.74], [3.4, 5.53, 19.89], [4.76, 7.58, 21.06], [2.04, 5.13, 22.2], [3.4, 7.18, 23.42], [4.76, 2.67, 2.35], [3.4, 0.62, 3.56], [6.12, 3.07, 4.7], [4.76, 1.03, 5.88], [4.74, 3.49, 7.05], [3.4, 1.45, 8.2], [6.1, 3.89, 9.34], [4.75, 1.85, 10.54], [4.74, 4.3, 11.61], [6.12, 2.28, 12.88], [4.73, 4.3, 14.18], [4.73, 1.86, 15.21], [6.11, 3.89, 16.43], [3.39, 1.44, 17.57], [4.75, 3.48, 18.73], [4.76, 1.02, 19.89], [6.11, 3.07, 21.05], [3.4, 0.62, 22.2], [4.76, 2.67, 23.42], [6.12, 7.18, 2.35], [4.76, 5.13, 3.56], [7.48, 7.58, 4.7], [6.12, 5.53, 5.88], [6.12, 7.99, 7.02], [4.75, 5.94, 8.2], [7.47, 8.4, 9.34], [6.11, 6.34, 10.55], [6.12, 8.81, 11.6], [7.48, 6.78, 12.88], [6.12, 8.82, 14.18], [6.12, 6.35, 15.22], [7.48, 8.4, 16.43], [4.76, 5.94, 17.56], [6.12, 7.99, 18.74], [6.12, 5.53, 19.89], [7.49, 7.58, 21.05], [4.76, 5.13, 22.2], [6.12, 7.18, 23.42], [7.48, 2.67, 2.34], [6.12, 0.62, 3.56], [8.84, 3.07, 4.7], [7.48, 1.02, 5.88], [7.47, 3.48, 7.02], [6.11, 1.44, 8.2], [8.84, 3.89, 9.33], [7.47, 1.84, 10.55], [7.48, 4.3, 11.59], [8.85, 2.26, 12.9], [7.48, 4.31, 14.17], [7.48, 1.84, 15.22], [8.85, 3.89, 16.43], [6.11, 1.43, 17.56], [7.48, 3.48, 18.74], [7.48, 1.02, 19.89], [8.84, 3.07, 21.06], [6.12, 0.62, 22.2], [7.48, 2.67, 23.41], [8.84, 7.18, 2.35], [7.48, 5.13, 3.56], [10.19, 7.58, 4.7], [8.84, 5.54, 5.88], [8.85, 7.99, 7.04], [7.48, 5.94, 8.2], [10.22, 8.4, 9.35], [8.84, 6.35, 10.55], [8.85, 8.81, 11.61], [10.21, 6.81, 12.9], [8.86, 8.82, 14.18], [8.86, 6.37, 15.21], [10.22, 8.41, 16.4], [7.48, 5.94, 17.56], [8.84, 7.99, 18.73], [8.84, 5.53, 19.89], [10.2, 7.58, 21.06], [7.48, 5.13, 22.2], [8.84, 7.18, 23.42], [10.2, 2.67, 2.35], [8.83, 0.62, 3.56], [11.56, 3.07, 4.7], [10.2, 1.03, 5.88], [10.19, 3.49, 7.02], [8.84, 1.44, 8.2], [11.56, 3.89, 9.33], [10.2, 1.84, 10.56], [10.19, 4.3, 11.6], [11.56, 2.28, 12.87], [10.19, 4.31, 14.16], [10.22, 1.81, 15.2], [11.56, 3.9, 16.42], [8.84, 1.44, 17.56], [10.2, 3.48, 18.74], [10.2, 1.02, 19.89], [11.56, 3.07, 21.06], [8.84, 0.62, 22.2], [10.2, 2.67, 23.42], [3.39, 3.89, 9.36]], "top_of_the_easiest_route_A": [[0.68, 2.23, 0.0], [2.04, 0.2, 1.29], [2.04, 0.2, 24.47], [2.04, 6.74, 0.0], [3.4, 4.71, 1.29], [3.4, 4.71, 24.47], [3.4, 2.23, 0.0], [4.76, 0.2, 1.29], [4.76, 0.2, 24.47], [4.76, 6.74, 0.0], [6.12, 4.71, 1.29], [6.12, 4.71, 24.47], [6.12, 2.23, 0.0], [7.48, 0.2, 1.29], [7.48, 0.2, 24.47], [7.48, 6.74, 0.0], [8.84, 4.71, 1.29], [8.84, 4.71, 24.47], [8.84, 2.23, 0.0], [10.2, 0.2, 1.29], [10.2, 0.2, 24.47], [2.04, 2.67, 2.35], [0.68, 0.62, 3.56], [3.4, 3.07, 4.7], [2.04, 1.02, 5.87], [2.04, 3.49, 7.04], [0.69, 1.42, 8.21], [3.42, 3.89, 9.36], [2.05, 1.87, 10.55], [3.38, 2.2, 12.88], [2.16, 4.31, 14.13], [2.05, 1.86, 15.22], [3.43, 3.89, 16.42], [0.69, 1.42, 17.56], [2.04, 3.48, 18.73], [2.04, 1.02, 19.9], [3.4, 3.07, 21.07], [0.68, 0.62, 22.2], [2.04, 2.67, 23.42], [3.4, 7.18, 2.35], [2.04, 5.13, 3.56], [4.76, 7.58, 4.7], [3.4, 5.53, 5.88], [3.39, 7.99, 7.02], [2.04, 5.94, 8.2], [4.76, 8.41, 9.34], [3.41, 6.33, 10.55], [3.39, 8.83, 11.59], [4.76, 6.87, 12.88], [3.39, 8.82, 14.17], [3.41, 6.34, 15.22], [4.76, 8.4, 16.42], [2.04, 5.94, 17.56], [3.4, 7.99, 18.74], [3.4, 5.53, 19.89], [4.76, 7.58, 21.06], [2.04, 5.13, 22.2], [3.4, 7.18, 23.42], [4.76, 2.67, 2.34], [3.4, 0.62, 3.56], [6.12, 3.07, 4.7], [4.76, 1.02, 5.87], [4.76, 3.48, 7.02], [3.4, 1.44, 8.19], [6.09, 3.89, 9.34], [4.76, 1.86, 10.54], [4.74, 4.38, 12.9], [6.13, 2.21, 12.88], [4.76, 1.86, 15.22], [6.09, 3.89, 16.42], [3.4, 1.44, 17.57], [4.76, 3.48, 18.74], [4.76, 1.02, 19.89], [6.12, 3.07, 21.07], [3.4, 0.62, 22.2], [4.76, 2.67, 23.42], [6.12, 7.18, 2.35], [4.76, 5.13, 3.56], [7.48, 7.58, 4.7], [6.12, 5.53, 5.88], [6.12, 7.99, 7.02], [4.76, 5.95, 8.22], [7.47, 8.4, 9.34], [6.1, 6.35, 10.54], [6.12, 8.83, 11.59], [7.47, 6.77, 12.88], [6.13, 8.83, 14.17], [6.1, 6.34, 15.22], [7.47, 8.39, 16.42], [4.76, 5.95, 17.54], [6.12, 7.99, 18.74], [6.12, 5.53, 19.89], [7.48, 7.58, 21.06], [4.76, 5.13, 22.2], [6.12, 7.18, 23.42], [7.48, 2.67, 2.35], [6.12, 0.62, 3.56], [8.83, 3.07, 4.72], [7.48, 1.02, 5.87], [7.47, 3.48, 7.03], [6.11, 1.44, 8.19], [8.82, 3.9, 9.35], [7.46, 1.86, 10.54], [7.36, 4.31, 11.61], [8.84, 2.26, 12.88], [7.38, 4.31, 14.16], [7.47, 1.86, 15.22], [8.82, 3.89, 16.42], [6.11, 1.44, 17.58], [7.48, 3.48, 18.73], [7.48, 1.02, 19.9], [8.83, 3.07, 21.05], [6.12, 0.62, 22.2], [7.48, 2.67, 23.42], [8.84, 7.18, 2.35], [7.48, 5.13, 3.56], [10.2, 7.58, 4.72], [8.84, 5.53, 5.88], [8.83, 7.99, 7.02], [7.48, 5.94, 8.2], [10.22, 8.4, 9.36], [8.83, 6.34, 10.55], [8.86, 8.81, 11.6], [10.19, 6.78, 12.88], [8.86, 8.81, 14.17], [8.84, 6.35, 15.21], [10.22, 8.4, 16.41], [7.48, 5.94, 17.56], [8.84, 7.99, 18.74], [8.84, 5.53, 19.89], [10.21, 7.58, 21.05], [7.48, 5.13, 22.2], [8.84, 7.18, 23.42], [10.2, 2.67, 2.35], [8.84, 0.62, 3.56], [11.55, 3.07, 4.7], [10.2, 1.02, 5.88], [10.19, 3.48, 7.03], [8.83, 1.42, 8.21], [11.56, 3.88, 9.34], [10.2, 1.83, 10.56], [10.18, 4.31, 11.59], [11.56, 2.26, 12.88], [10.18, 4.3, 14.17], [10.2, 1.83, 15.21], [11.56, 3.88, 16.42], [8.83, 1.42, 17.56], [10.2, 3.48, 18.74], [10.2, 1.02, 19.89], [11.56, 3.07, 21.06], [8.84, 0.62, 22.2], [10.2, 2.67, 23.41], [2.14, 4.31, 11.6]]}, "notes_on_the_results": {"doubts": ["For Ru in place of Ir, with one Ir vacancy, in the perfect crystal: the final single point at its highest point in any direction is magnetic, which lowers it by 0.11 eV in r²SCAN, and it wasn't relaxed in that state."]}, "run_times": ["search for forms and paths on the learned potential PET-MAD, 13 runs (107 to 154 atoms): 2 to 4,686 s each on 8 vCPUs (AMD EPYC, Intel Xeon).", "search for forms and paths on the learned potential PET-MAD, 2 runs (153 to 155 atoms): 952 to 5,476 s each on 16 vCPUs (AMD EPYC).", "force constants on the learned potential PET-MAD, from which DFT's optimiser starts, 13 runs (153 to 154 atoms): 48 to 332 s each on 8 vCPUs (AMD EPYC, Intel Xeon).", "r²SCAN relaxations of forms, paths and saddles in the DFT code, 14 runs (153 to 154 atoms): 14 to 96 s each on one H100.", "r²SCAN single point, with a search for lower electronic states, in the DFT code, 20 runs (107 to 154 atoms): 45 to 109 s each on one H100.", "PBEsol stresses of the perfect crystal, for its lattice, in the DFT code (1 atoms): 5 s on 16 vCPUs (AMD EPYC).", "PBEsol single point, with a search for lower electronic states, in the DFT code, 7 runs (153 to 154 atoms): 27 to 32 s each on one H100.", "RPBE stresses of the perfect crystal, for its lattice, in the DFT code (1 atoms): 5 s on 16 vCPUs (AMD EPYC).", "RPBE single point, with a search for lower electronic states, in the DFT code, 7 runs (153 to 154 atoms): 27 to 41 s each on one H100.", "r²SCAN single point, with a search for lower electronic states, in the DFT code, 2 runs (108 to 154 atoms): 49 to 67 s each on one H200.", "PBEsol single point, with a search for lower electronic states, in the DFT code (154 atoms): 477 s on 16 vCPUs (AMD EPYC).", "RPBE single point, with a search for lower electronic states, in the DFT code (154 atoms): 971 s on 16 vCPUs (AMD EPYC 9755).", "r²SCAN relaxations of forms, paths and saddles in the DFT code, 7 runs (107 to 108 atoms): 342 to 1,075 s each on 8 vCPUs (AMD EPYC 9755, Intel Xeon).", "r²SCAN single point, with a search for lower electronic states, in the DFT code (108 atoms): 365 s on 16 vCPUs (AMD EPYC).", "PBEsol single point, with a search for lower electronic states, in the DFT code, 5 runs (107 to 108 atoms): 206 to 505 s each on 8 vCPUs (AMD EPYC, AMD EPYC 9755).", "RPBE single point, with a search for lower electronic states, in the DFT code, 5 runs (107 to 108 atoms): 249 to 1,251 s each on 8 vCPUs (AMD EPYC, AMD EPYC 9755)."]}